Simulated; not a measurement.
{"material": "P3₁21 Te(10-10) on P-62m CaP(10-10)", "family": "junctions of semiconductors and insulators", "design": {"substrate": "CaP", "film": "Te", "fit": 1}, "method": "One abrupt interface between two stoichiometric slabs in vacuum, at 0 K, with the film strained to the substrate. Indices are on the axes of each space group's standard setting. Each crystal was relaxed beforehand in r²SCAN+rVV10 in VASP. The learned potential PET-MAD ranked its faces and endings, and with D3 chose the arrangement, and but for magnetic metals and some other magnets set the film's thinning and inner displacements and each slab's far face, which DFT holds as they are. r²SCAN+rVV10 in our DFT code (PAW, 480 eV, dipole correction) relaxed up to 6 Å on each side of the interface, and the same atoms of each slab alone, for up to three pairs of endings. The values are those of the pair with the highest work of separation less the cost of its two cuts, which is the potential's less what the bare slabs gain in DFT. Band edges are those of the unstrained bulk crystals in HSE06, plus any spin–orbit shift from r²SCAN in VASP, lined up by the atoms' potentials in each slab's middle, and followed to the interface along any field there.", "check_against_measurements": {"summary": "The valence offsets were compared with published measurements on 103 pairs, whatever face was measured, and the conduction offsets on 40, many of them derived from measured gaps. They were 0.91 and 0.93 eV off (root mean square). Half of the valence offsets were within 0.38 eV, but 19 missed by over 1 eV, and the worst by 3.9 eV. Sorted afterwards, those with a face that is said to be made neutral by a partly filled plane, or with a warning of a field, did no better than predicting no change, and those with a gap of over 6 eV were about 1.2 eV off. The work and the dipole are unchecked. About a fifth of the library was added after this comparison: most of its magnets, ordered alloys and semimetals, every crystal of over 24 atoms, and those with Pr, Nd or a noble gas.", "properties": {"valence offset": {"bar": "missed, with a mean error in a change of 0.92 eV, against a bar of 0.35 and 1.76 for predicting no change", "least_change_taken_as_resolved": "0.95 eV"}, "conduction offset": {"bar": "missed, with a mean error in a change of 0.70 eV, against a bar of 0.35 and 1.42 for predicting no change", "least_change_taken_as_resolved": "0.95 eV"}}}, "warnings": ["Nothing tests how far the two crystals would react in time, or whether this interface could be grown. Other faces, endings or oxygen contents can give very different values."], "caution": "Some of these results are doubtful; see the notes after them.", "substrate": {"formula": "CaP", "space_group": "P-62m", "lattice_lengths_A": [7.626, 7.626, 5.704], "face": "(10-10)", "cells_in_the_ending": 1, "outer_planes_before_relaxing": "CaP₂, Ca at 0.3 Å, Ca₂P₂ at 2.4 Å", "on_the_relaxed_bare_face": "each element's outermost atom lies at a depth of 0.0 Å for Ca and 0.0 Å for P", "hse06_gap_eV": 1.03, "r2scan_rvv10_gap_without_spin_orbit_coupling_eV": 0.59, "spin_orbit_coupling_included": false, "bare_ionisation_energy_eV": 3.34, "bare_electron_affinity_eV": 2.31}, "film": {"formula": "Te", "space_group": "P3_121", "lattice_lengths_A": [4.467, 4.467, 5.95], "face": "(10-10)", "cells_in_the_ending": 1, "outer_planes_before_relaxing": "Te, Te at 1.0 Å, Te at 2.1 Å", "note": "The lattice lengths are the unstrained crystal's, and the bare levels the strained film's.", "hse06_gap_eV": 0.41, "r2scan_rvv10_gap_without_spin_orbit_coupling_eV": 0.34, "spin_orbit_coupling_included": true, "bare_ionisation_energy_eV": 4.65, "bare_electron_affinity_eV": 4.24}, "fit": "5 cells of Te(10-10) on 3 of CaP(10-10), with [0001] along [0001], in 130.5 Å² and 234 atoms; the film is strained by +2.4% and −4.1% in the plane and +2.2% along its normal", "values": {"valence_offset_eV": -0.01, "conduction_offset_eV": -0.62, "work_of_separation_J_per_m2": 0.93, "shortest_distance_across_A": 2.6, "interface_dipole_eV": 1.31, "alignment": "between types I and II, as the two valence edges are nearly level"}, "standard_errors": {"valence_offset_eV": 0.06, "conduction_offset_eV": 0.06, "interface_dipole_eV": 0.06}, "definitions": {"valence_offset_eV": "The film's valence edge less the substrate's.", "conduction_offset_eV": "The film's conduction edge less the substrate's.", "work_of_separation_J_per_m2": "The energy to part the interface into two relaxed slabs, with the film still strained.", "shortest_distance_across_A": "The shortest distance between an atom of the substrate and one of the film.", "interface_dipole_eV": "How far joining raises the film's levels against the substrate's, from where a common vacuum level puts them.", "standard_errors": "Rough allowances for tied endings, a field in a slab, charge in r²SCAN's bands or a semimetal's gap on the k-mesh. They aren't statistical, and leave out the method's own error."}, "search": ["the learned potential PET-MAD, with D3's dispersion, relaxed 32 placings, and has a work of separation of 1.04 J/m² for this one", "CaP ends, before relaxing and in one cell of its face, in CaP₂, Ca at 0.3 Å, Ca₂P₂ at 2.4 Å", "Te ends, before relaxing and in one cell of its face, in Te, Te at 1.0 Å, Te at 2.1 Å", "Te is chiral, and the search may have laid it in either hand"], "other_endings": [], "bonding": "shortest distance across 2.60 Å (Te–P, the film's atom first); contacts within 1.17 times their covalent radii and 0.7 Å of both atoms' shortest: Te–P 2.3 per nm² at 2.60–2.74 Å, Te–Ca 11.5 per nm² at 2.98–3.57 Å", "structure": {"cell_A": [[5.704, 0.0, 0.0], [0.0, 22.878, 0.0], [0.0, 0.0, 64.0]], "symbols": "Ca P P Ca Ca Ca P P Ca P P Ca Ca P P Ca Ca Ca P P Ca P P Ca Ca P P Ca Ca Ca P P Ca P P Ca Ca P P Ca Ca Ca P P Ca P P Ca Ca P P Ca Ca Ca P P Ca P P Ca Ca P P Ca Ca Ca P P Ca P P Ca Ca P P Ca Ca Ca P P Ca P P Ca Ca P P Ca Ca Ca P P Ca P P Ca Ca P P Ca Ca Ca P P Ca P P Ca Ca P P Ca Ca Ca P P Ca P P Ca Ca P P Ca Ca Ca P P Ca P P Ca Ca P P Ca Ca Ca P P Ca P P Ca Te Te Te Te Te Te Te Te Te Te Te Te Te Te Te Te Te Te Te Te Te Te Te Te Te Te Te Te Te Te Te Te Te Te Te Te Te Te Te Te Te Te Te Te Te Te Te Te Te Te Te Te Te Te Te Te Te Te Te Te Te Te Te Te Te Te Te Te Te Te Te Te Te Te Te Te Te Te Te Te Te Te Te Te Te Te Te Te Te Te", "substrate_atoms": 144, "positions_from_the_learned_potential_A": [[2.85, 5.47, 7.75], [4.59, 7.57, 7.79], [1.1, 7.57, 7.79], [0.0, 2.43, 8.03], [5.7, 6.14, 9.99], [2.85, 1.05, 9.92], [3.98, 3.79, 9.87], [1.73, 3.79, 9.87], [0.0, 2.62, 11.98], [4.56, 0.0, 12.13], [1.15, 0.0, 12.13], [2.85, 5.18, 12.29], [2.85, 1.36, 14.17], [4.56, 3.81, 14.33], [1.15, 3.81, 14.33], [0.0, 6.45, 14.5], [0.0, 2.35, 16.54], [2.85, 4.9, 16.54], [3.97, 7.63, 16.54], [1.73, 7.63, 16.54], [0.0, 6.45, 18.57], [4.56, 3.81, 18.74], [1.15, 3.81, 18.74], [2.85, 1.36, 18.9], [2.85, 5.18, 20.78], [4.56, 7.63, 20.94], [1.15, 7.63, 20.94], [0.0, 2.64, 21.11], [0.0, 6.16, 23.14], [2.85, 1.09, 23.14], [3.97, 3.81, 23.14], [1.73, 3.81, 23.14], [0.0, 2.64, 25.17], [4.56, 0.0, 25.34], [1.15, 0.0, 25.34], [2.85, 5.18, 25.5], [2.83, 1.34, 27.42], [4.53, 3.82, 27.51], [1.13, 3.82, 27.55], [5.68, 6.46, 27.77], [5.64, 2.24, 29.61], [2.82, 4.98, 29.73], [3.94, 22.8, 29.81], [1.67, 22.78, 29.85], [5.44, 6.41, 32.21], [4.49, 3.79, 31.69], [0.94, 3.83, 31.71], [2.85, 1.51, 31.94], [2.85, 13.09, 7.75], [4.59, 15.2, 7.79], [1.1, 15.19, 7.79], [0.0, 10.06, 8.03], [5.7, 13.77, 9.99], [2.85, 8.67, 9.92], [3.98, 11.41, 9.87], [1.73, 11.42, 9.87], [0.0, 10.25, 11.98], [4.56, 7.63, 12.13], [1.15, 7.63, 12.13], [2.85, 12.8, 12.29], [2.85, 8.99, 14.17], [4.56, 11.44, 14.33], [1.15, 11.44, 14.33], [0.0, 14.08, 14.5], [0.0, 9.98, 16.54], [2.85, 12.53, 16.54], [3.97, 15.25, 16.54], [1.73, 15.25, 16.54], [0.0, 14.08, 18.57], [4.56, 11.44, 18.74], [1.15, 11.44, 18.74], [2.85, 8.99, 18.9], [2.85, 12.8, 20.78], [4.56, 15.25, 20.94], [1.15, 15.25, 20.94], [0.0, 10.26, 21.11], [0.0, 13.79, 23.14], [2.85, 8.71, 23.14], [3.97, 11.44, 23.14], [1.73, 11.44, 23.14], [0.0, 10.26, 25.17], [4.56, 7.63, 25.34], [1.15, 7.63, 25.34], [2.85, 12.8, 25.5], [2.84, 8.97, 27.42], [4.55, 11.43, 27.49], [1.15, 11.43, 27.52], [0.03, 14.05, 27.68], [5.67, 9.96, 29.67], [2.88, 12.64, 29.64], [3.95, 7.67, 29.85], [1.69, 7.66, 29.89], [0.26, 14.27, 31.88], [4.55, 11.71, 31.72], [0.98, 11.57, 31.74], [2.88, 9.43, 32.01], [2.85, 20.72, 7.75], [4.59, 22.83, 7.79], [1.1, 22.82, 7.79], [0.0, 17.69, 8.03], [5.7, 21.4, 9.99], [2.85, 16.3, 9.92], [3.98, 19.04, 9.87], [1.73, 19.04, 9.87], [0.0, 17.87, 11.98], [4.56, 15.25, 12.13], [1.15, 15.25, 12.13], [2.85, 20.43, 12.29], [2.85, 16.61, 14.17], [4.56, 19.06, 14.33], [1.15, 19.06, 14.33], [0.0, 21.7, 14.5], [0.0, 17.6, 16.54], [2.85, 20.15, 16.54], [3.97, 22.88, 16.54], [1.73, 22.88, 16.54], [0.0, 21.7, 18.57], [4.56, 19.06, 18.74], [1.15, 19.06, 18.74], [2.85, 16.61, 18.9], [2.85, 20.43, 20.78], [4.56, 22.88, 20.94], [1.15, 22.88, 20.94], [0.0, 17.89, 21.11], [0.0, 21.41, 23.14], [2.85, 16.34, 23.14], [3.97, 19.06, 23.14], [1.73, 19.06, 23.14], [0.0, 17.89, 25.17], [4.56, 15.25, 25.34], [1.15, 15.25, 25.34], [2.85, 20.43, 25.5], [2.88, 16.64, 27.31], [4.56, 19.09, 27.46], [1.16, 19.1, 27.48], [5.69, 21.7, 27.72], [0.04, 17.53, 29.53], [2.87, 20.14, 29.64], [4.06, 15.28, 29.62], [1.81, 15.3, 29.65], [5.62, 21.65, 32.22], [4.6, 19.1, 31.6], [1.08, 19.05, 31.74], [3.02, 16.74, 31.88], [3.7, 9.38, 56.25], [5.65, 7.66, 55.3], [1.84, 9.44, 54.15], [3.82, 7.16, 52.23], [0.03, 9.93, 51.18], [1.94, 7.17, 50.12], [3.84, 9.46, 48.29], [0.03, 7.64, 47.23], [1.94, 9.46, 46.17], [3.84, 7.17, 44.33], [0.03, 9.93, 43.28], [1.94, 7.17, 42.22], [3.84, 9.46, 40.38], [0.03, 7.64, 39.32], [1.94, 9.49, 38.27], [3.4, 7.08, 36.22], [5.63, 9.45, 35.16], [2.55, 6.9, 33.57], [3.7, 13.95, 56.25], [5.65, 12.23, 55.3], [1.84, 14.02, 54.15], [3.82, 11.74, 52.23], [0.03, 14.5, 51.18], [1.94, 11.75, 50.12], [3.84, 14.03, 48.29], [0.03, 12.21, 47.23], [1.94, 14.04, 46.17], [3.84, 11.74, 44.33], [0.03, 14.5, 43.28], [1.94, 11.75, 42.22], [3.84, 14.03, 40.38], [0.03, 12.21, 39.32], [1.98, 13.92, 38.23], [3.98, 11.33, 36.41], [3.34, 14.06, 33.45], [1.81, 11.37, 34.3], [3.7, 18.53, 56.25], [5.65, 16.81, 55.3], [1.84, 18.6, 54.15], [3.82, 16.31, 52.23], [0.03, 19.08, 51.18], [1.94, 16.32, 50.12], [3.84, 18.61, 48.29], [0.03, 16.79, 47.23], [1.94, 18.61, 46.17], [3.84, 16.32, 44.33], [0.03, 19.08, 43.28], [1.94, 16.32, 42.22], [3.84, 18.61, 40.38], [0.03, 16.79, 39.32], [1.98, 18.54, 38.28], [2.36, 16.18, 35.09], [0.83, 20.32, 35.05], [0.28, 17.3, 33.45], [3.7, 0.23, 56.25], [5.65, 21.38, 55.3], [1.84, 0.29, 54.15], [3.82, 20.89, 52.23], [0.03, 0.78, 51.18], [1.94, 20.9, 50.12], [3.84, 0.31, 48.29], [0.03, 21.37, 47.23], [1.94, 0.31, 46.17], [3.84, 20.9, 44.33], [0.03, 0.78, 43.28], [1.94, 20.9, 42.22], [3.84, 0.31, 40.38], [0.03, 21.37, 39.32], [2.2, 0.58, 38.09], [4.55, 21.5, 36.64], [0.12, 1.37, 35.0], [2.82, 22.14, 34.12], [3.7, 4.8, 56.25], [5.65, 3.08, 55.3], [1.84, 4.87, 54.15], [3.82, 2.59, 52.23], [0.03, 5.35, 51.18], [1.94, 2.6, 50.12], [3.84, 4.88, 48.29], [0.03, 3.06, 47.23], [1.94, 4.89, 46.17], [3.84, 2.59, 44.33], [0.03, 5.35, 43.28], [1.94, 2.6, 42.22], [3.84, 4.88, 40.38], [0.03, 3.06, 39.32], [1.88, 4.93, 38.24], [3.8, 2.74, 36.53], [5.41, 5.3, 35.55], [1.87, 3.41, 34.12]], "relaxed_positions_A": [[2.85, 5.47, 7.75], [4.59, 7.57, 7.79], [1.1, 7.57, 7.79], [0.0, 2.43, 8.03], [5.7, 6.14, 9.99], [2.85, 1.05, 9.92], [3.98, 3.79, 9.87], [1.73, 3.79, 9.87], [0.0, 2.62, 11.98], [4.56, 0.0, 12.13], [1.15, 0.0, 12.13], [2.85, 5.18, 12.29], [2.85, 1.36, 14.17], [4.56, 3.81, 14.33], [1.15, 3.81, 14.33], [0.0, 6.45, 14.5], [0.0, 2.35, 16.54], [2.85, 4.9, 16.54], [3.97, 7.63, 16.54], [1.73, 7.63, 16.54], [0.0, 6.45, 18.57], [4.56, 3.81, 18.74], [1.15, 3.81, 18.74], [2.85, 1.36, 18.9], [2.85, 5.18, 20.78], [4.56, 7.63, 20.94], [1.15, 7.63, 20.94], [0.0, 2.64, 21.11], [0.0, 6.16, 23.14], [2.85, 1.09, 23.14], [3.97, 3.81, 23.14], [1.73, 3.81, 23.14], [0.0, 2.64, 25.17], [4.56, 0.0, 25.34], [1.15, 0.0, 25.34], [2.85, 5.18, 25.5], [2.82, 1.35, 27.42], [4.52, 3.82, 27.5], [1.12, 3.82, 27.55], [5.68, 6.46, 27.78], [5.63, 2.25, 29.62], [2.79, 5.0, 29.75], [3.93, 22.81, 29.83], [1.67, 22.79, 29.86], [5.44, 6.41, 32.18], [4.48, 3.8, 31.67], [0.93, 3.83, 31.72], [2.82, 1.53, 31.95], [2.85, 13.09, 7.75], [4.59, 15.2, 7.79], [1.1, 15.19, 7.79], [0.0, 10.06, 8.03], [5.7, 13.77, 9.99], [2.85, 8.67, 9.92], [3.98, 11.41, 9.87], [1.73, 11.42, 9.87], [0.0, 10.25, 11.98], [4.56, 7.63, 12.13], [1.15, 7.63, 12.13], [2.85, 12.8, 12.29], [2.85, 8.99, 14.17], [4.56, 11.44, 14.33], [1.15, 11.44, 14.33], [0.0, 14.08, 14.5], [0.0, 9.98, 16.54], [2.85, 12.53, 16.54], [3.97, 15.25, 16.54], [1.73, 15.25, 16.54], [0.0, 14.08, 18.57], [4.56, 11.44, 18.74], [1.15, 11.44, 18.74], [2.85, 8.99, 18.9], [2.85, 12.8, 20.78], [4.56, 15.25, 20.94], [1.15, 15.25, 20.94], [0.0, 10.26, 21.11], [0.0, 13.79, 23.14], [2.85, 8.71, 23.14], [3.97, 11.44, 23.14], [1.73, 11.44, 23.14], [0.0, 10.26, 25.17], [4.56, 7.63, 25.34], [1.15, 7.63, 25.34], [2.85, 12.8, 25.5], [2.84, 8.98, 27.41], [4.55, 11.45, 27.49], [1.15, 11.44, 27.53], [0.03, 14.07, 27.7], [5.66, 9.96, 29.66], [2.89, 12.65, 29.68], [3.94, 7.69, 29.84], [1.68, 7.67, 29.87], [0.29, 14.26, 31.91], [4.56, 11.7, 31.74], [0.99, 11.58, 31.72], [2.85, 9.42, 32.0], [2.85, 20.72, 7.75], [4.59, 22.83, 7.79], [1.1, 22.82, 7.79], [0.0, 17.69, 8.03], [5.7, 21.4, 9.99], [2.85, 16.3, 9.92], [3.98, 19.04, 9.87], [1.73, 19.04, 9.87], [0.0, 17.87, 11.98], [4.56, 15.25, 12.13], [1.15, 15.25, 12.13], [2.85, 20.43, 12.29], [2.85, 16.61, 14.17], [4.56, 19.06, 14.33], [1.15, 19.06, 14.33], [0.0, 21.7, 14.5], [0.0, 17.6, 16.54], [2.85, 20.15, 16.54], [3.97, 22.88, 16.54], [1.73, 22.88, 16.54], [0.0, 21.7, 18.57], [4.56, 19.06, 18.74], [1.15, 19.06, 18.74], [2.85, 16.61, 18.9], [2.85, 20.43, 20.78], [4.56, 22.88, 20.94], [1.15, 22.88, 20.94], [0.0, 17.89, 21.11], [0.0, 21.41, 23.14], [2.85, 16.34, 23.14], [3.97, 19.06, 23.14], [1.73, 19.06, 23.14], [0.0, 17.89, 25.17], [4.56, 15.25, 25.34], [1.15, 15.25, 25.34], [2.85, 20.43, 25.5], [2.88, 16.64, 27.32], [4.56, 19.09, 27.47], [1.15, 19.1, 27.49], [5.69, 21.71, 27.74], [0.04, 17.54, 29.56], [2.86, 20.16, 29.67], [4.06, 15.28, 29.65], [1.83, 15.31, 29.67], [5.61, 21.67, 32.22], [4.6, 19.11, 31.62], [1.06, 19.04, 31.79], [3.03, 16.73, 31.91], [3.73, 9.31, 56.3], [5.68, 7.59, 55.35], [1.87, 9.38, 54.2], [3.86, 7.1, 52.27], [0.06, 9.86, 51.23], [1.97, 7.11, 50.17], [3.87, 9.39, 48.33], [0.06, 7.57, 47.28], [1.97, 9.39, 46.22], [3.87, 7.1, 44.38], [0.06, 9.86, 43.32], [1.97, 7.11, 42.26], [3.87, 9.39, 40.43], [0.06, 7.57, 39.37], [1.97, 9.45, 38.35], [3.31, 7.12, 36.19], [5.56, 9.42, 35.23], [2.55, 6.88, 33.53], [3.73, 13.89, 56.3], [5.68, 12.17, 55.35], [1.87, 13.95, 54.2], [3.86, 11.67, 52.27], [0.06, 14.44, 51.23], [1.97, 11.68, 50.17], [3.87, 13.97, 48.33], [0.06, 12.15, 47.28], [1.97, 13.97, 46.22], [3.87, 11.68, 44.38], [0.06, 14.44, 43.32], [1.97, 11.68, 42.26], [3.87, 13.97, 40.43], [0.06, 12.15, 39.37], [2.01, 13.88, 38.31], [3.96, 11.32, 36.46], [3.37, 14.03, 33.44], [1.75, 11.35, 34.34], [3.73, 18.46, 56.3], [5.68, 16.74, 55.35], [1.87, 18.53, 54.2], [3.86, 16.25, 52.27], [0.06, 19.01, 51.23], [1.97, 16.26, 50.17], [3.87, 18.54, 48.33], [0.06, 16.72, 47.28], [1.97, 18.55, 46.22], [3.87, 16.25, 44.38], [0.06, 19.01, 43.32], [1.97, 16.26, 42.26], [3.87, 18.54, 40.43], [0.06, 16.72, 39.37], [2.0, 18.51, 38.37], [2.37, 16.13, 35.15], [0.88, 20.32, 35.03], [0.34, 17.26, 33.53], [3.73, 0.16, 56.3], [5.68, 21.32, 55.35], [1.87, 0.23, 54.2], [3.86, 20.82, 52.27], [0.06, 0.71, 51.23], [1.97, 20.83, 50.17], [3.87, 0.24, 48.33], [0.06, 21.3, 47.28], [1.97, 0.24, 46.22], [3.87, 20.83, 44.38], [0.06, 0.71, 43.32], [1.97, 20.83, 42.26], [3.87, 0.24, 40.43], [0.06, 21.3, 39.37], [2.31, 0.6, 38.09], [4.67, 21.49, 36.7], [0.1, 1.4, 34.99], [2.82, 22.17, 34.19], [3.73, 4.74, 56.3], [5.68, 3.01, 55.35], [1.87, 4.8, 54.2], [3.86, 2.52, 52.27], [0.06, 5.29, 51.23], [1.97, 2.53, 50.17], [3.87, 4.81, 48.33], [0.06, 3.0, 47.28], [1.97, 4.82, 46.22], [3.87, 2.53, 44.38], [0.06, 5.29, 43.32], [1.97, 2.53, 42.26], [3.87, 4.81, 40.43], [0.06, 3.0, 39.37], [1.91, 4.87, 38.3], [3.79, 2.78, 36.59], [5.38, 5.36, 35.59], [1.83, 3.44, 34.14]], "largest_force_eV_per_A": 0.021}, "notes_on_the_results": {"warnings": ["The slab of CaP carries a field, by which its levels are put 0.40 eV higher at the interface than in its middle. The values are less sure for that.", "The joined cell has next to no gap in r²SCAN, so the offsets depend on how the states there are filled.", "The joined cell has rearranged, moving an atom of Te in Te by 3.1 Å, and another search could end elsewhere."]}, "run_times": ["structure search with the learned potential PET-MAD and D3 (234 atoms): 464 s on 16 vCPUs (AMD EPYC).", "r²SCAN+rVV10 potentials and edges of a bulk crystal in our DFT code, 2 runs (3 to 12 atoms): 4 to 6 s each on 16 vCPUs (AMD EPYC).", "HSE06 band edges of a bulk crystal in our DFT code, 2 runs (3 to 12 atoms): 7 to 13 s each on 16 vCPUs (AMD EPYC).", "r²SCAN+rVV10 relaxation of a slab in our DFT code (234 atoms): 1,643 s on 60 vCPUs (Intel Xeon).", "r²SCAN+rVV10 single point of a slab in our DFT code (234 atoms): 603 s on 60 vCPUs (Intel Xeon).", "r²SCAN+rVV10 relaxation of a slab in our DFT code, 2 runs (90 to 144 atoms): 101 to 289 s each on 16 vCPUs (AMD EPYC).", "r²SCAN+rVV10 single point of a slab in our DFT code, 2 runs (90 to 144 atoms): 48 to 161 s each on 16 vCPUs (AMD EPYC)."]}